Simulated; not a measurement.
{"material": "P-6m2 GaSe(0001) on P6₃22 BaAl₂O₄(0001)", "family": "junctions of semiconductors and insulators", "design": {"substrate": "BaAl2O4", "film": "GaSe", "fit": 1}, "method": "One abrupt interface between two stoichiometric slabs in vacuum, at 0 K, with the film strained to the substrate. Indices are on the axes of each space group's standard setting. Each crystal was relaxed beforehand in r²SCAN+rVV10 in VASP. The learned potential PET-MAD ranked its faces and endings, and with D3 chose the arrangement, and but for magnetic metals and some other magnets set the film's thinning and inner displacements and each slab's far face, which DFT holds as they are. r²SCAN+rVV10 in our DFT code (PAW, 480 eV, dipole correction) relaxed up to 6 Å on each side of the interface, and the same atoms of each slab alone, for up to three pairs of endings. The values are those of the pair with the highest work of separation less the cost of its two cuts, which is the potential's less what the bare slabs gain in DFT. Band edges are those of the unstrained bulk crystals in HSE06, plus any spin–orbit shift from r²SCAN in VASP, lined up by the atoms' potentials in each slab's middle, and followed to the interface along any field there.", "check_against_measurements": {"summary": "The valence offsets were compared with published measurements on 103 pairs, whatever face was measured, and the conduction offsets on 40, many of them derived from measured gaps. They were 0.91 and 0.93 eV off (root mean square). Half of the valence offsets were within 0.38 eV, but 19 missed by over 1 eV, and the worst by 3.9 eV. Sorted afterwards, those with a face that is said to be made neutral by a partly filled plane, or with a warning of a field, did no better than predicting no change, and those with a gap of over 6 eV were about 1.2 eV off. The work and the dipole are unchecked. About a fifth of the library was added after this comparison: most of its magnets, ordered alloys and semimetals, every crystal of over 24 atoms, and those with Pr, Nd or a noble gas.", "properties": {"valence offset": {"bar": "missed, with a mean error in a change of 0.92 eV, against a bar of 0.35 and 1.76 for predicting no change", "least_change_taken_as_resolved": "0.95 eV"}, "conduction offset": {"bar": "missed, with a mean error in a change of 0.70 eV, against a bar of 0.35 and 1.42 for predicting no change", "least_change_taken_as_resolved": "0.95 eV"}}}, "warnings": ["Nothing tests how far the two crystals would react in time, or whether this interface could be grown. Other faces, endings or oxygen contents can give very different values."], "substrate": {"formula": "BaAl2O4", "space_group": "P6_322", "lattice_lengths_A": [5.183, 5.183, 8.867], "face": "(0001)", "cells_in_the_ending": 1, "outer_planes_before_relaxing": "Al, O₃ at 0.5 Å, Al at 1.0 Å, BaO at 2.7 Å", "on_the_relaxed_bare_face": "each element's outermost atom lies at a depth of 0.0 Å for Al, 0.2 Å for O and 2.4 Å for Ba", "hse06_gap_eV": 5.63, "r2scan_rvv10_gap_without_spin_orbit_coupling_eV": 4.43, "spin_orbit_coupling_included": true, "bare_ionisation_energy_eV": 7.17, "bare_electron_affinity_eV": 1.54}, "film": {"formula": "GaSe", "space_group": "P-6m2", "lattice_lengths_A": [3.76, 3.76, 16.028], "face": "(0001)", "cells_in_the_ending": 1, "outer_planes_before_relaxing": "Se, Ga at 1.2 Å", "on_the_relaxed_bare_face": "each element's outermost atom lies at a depth of 0.0 Å for Se and 1.1 Å for Ga", "note": "The lattice lengths are the unstrained crystal's, and the bare levels the strained film's.", "hse06_gap_eV": 1.78, "r2scan_rvv10_gap_without_spin_orbit_coupling_eV": 1.39, "spin_orbit_coupling_included": true, "bare_ionisation_energy_eV": 5.52, "bare_electron_affinity_eV": 3.74}, "fit": "7 cells of GaSe(0001) on 4 of BaAl₂O₄(0001), with [5-4-10] along [11-20], in 93.1 Å² and 252 atoms; the film is strained by +4.2% and +4.2% in the plane and −2.7% along its normal", "values": {"valence_offset_eV": 1.2, "conduction_offset_eV": -2.65, "work_of_separation_J_per_m2": 0.33, "shortest_distance_across_A": 2.89, "interface_dipole_eV": -0.45, "alignment": "straddling (type I), with the lower conduction edge in GaSe and the higher valence edge in GaSe"}, "standard_errors": {}, "definitions": {"valence_offset_eV": "The film's valence edge less the substrate's.", "conduction_offset_eV": "The film's conduction edge less the substrate's.", "work_of_separation_J_per_m2": "The energy to part the interface into two relaxed slabs, with the film still strained.", "shortest_distance_across_A": "The shortest distance between an atom of the substrate and one of the film.", "interface_dipole_eV": "How far joining raises the film's levels against the substrate's, from where a common vacuum level puts them."}, "search": ["the learned potential PET-MAD, with D3's dispersion, relaxed 128 placings of 4 pairs of endings, and has a work of separation of 0.38 J/m² for this one", "BaAl₂O₄ ends, before relaxing and in one cell of its face, in Al, O₃ at 0.5 Å, Al at 1.0 Å, BaO at 2.7 Å", "GaSe ends, before relaxing and in one cell of its face, in Se, Ga at 1.2 Å"], "other_endings": ["in the same DFT with GaSe ending in another arrangement of the same planes, which ranks 0.00 J/m² behind: valence offset +1.20 eV, conduction offset −2.66 eV, dipole −0.45 eV and work of separation 0.33 J/m², with a bare ionisation energy of 5.52 eV for GaSe and Se–Al nearest across (its joined cell's furthest atom, of Al, moved 0.27 Å)", "in the same DFT with BaAl₂O₄ ending in BaO, Al at 1.7 Å, O₃ at 2.2 Å, Al at 2.7 Å, which ranks 0.07 J/m² behind: valence offset +0.80 eV, conduction offset −3.06 eV, dipole +0.26 eV and work of separation 0.26 J/m², with a bare ionisation energy of 6.06 eV for BaAl₂O₄ and Se–O nearest across (its joined cell's furthest atom, of O, moved 0.50 Å)", "another pair of endings ties with the first, in this ranking or in the potential's alone, so its values could have come first"], "bonding": "shortest distance across 2.89 Å (Se–Al, the film's atom first); contacts within 1.17 times their covalent radii and 0.7 Å of both atoms' shortest: none", "structure": {"cell_A": [[10.367, 0.0, 0.0], [-5.183, 8.978, 0.0], [0.0, 0.0, 64.8]], "symbols": "Ba O Al O O O Al Ba O Al O O O Al Ba O Al O O O Al Ba O Al O O O Al Ba O Al O O O Al Ba O Al O O O Al Ba O Al O O O Al Ba O Al O O O Al Ba O Al O O O Al Ba O Al O O O Al Ba O Al O O O Al Ba O Al O O O Al Ba O Al O O O Al Ba O Al O O O Al Ba O Al O O O Al Ba O Al O O O Al Ba O Al O O O Al Ba O Al O O O Al Ba O Al O O O Al Ba O Al O O O Al Se Ga Ga Se Se Ga Ga Se Se Ga Ga Se Se Ga Ga Se Se Ga Ga Se Se Ga Ga Se Se Ga Ga Se Se Ga Ga Se Se Ga Ga Se Se Ga Ga Se Se Ga Ga Se Se Ga Ga Se Se Ga Ga Se Se Ga Ga Se Se Ga Ga Se Se Ga Ga Se Se Ga Ga Se Se Ga Ga Se Se Ga Ga Se Se Ga Ga Se Se Ga Ga Se Se Ga Ga Se Se Ga Ga Se Se Ga Ga Se Se Ga Ga Se Se Ga Ga Se Se Ga Ga Se Se Ga Ga Se", "substrate_atoms": 140, "positions_from_the_learned_potential_A": [[5.18, 8.98, 7.13], [2.6, 1.5, 6.87], [2.59, 1.5, 8.6], [8.68, 2.91, 9.18], [0.91, 1.58, 9.18], [0.77, 4.5, 9.18], [-0.0, 2.99, 9.66], [10.37, 0.0, 11.4], [0.0, 2.99, 11.4], [-0.0, 2.99, 13.14], [-0.77, 4.49, 13.62], [-0.91, 1.58, 13.62], [1.68, 2.91, 13.62], [2.59, 1.5, 14.09], [0.0, 0.0, 15.83], [2.59, 1.5, 15.83], [2.59, 1.5, 17.57], [-1.68, 2.91, 18.05], [0.91, 1.58, 18.05], [0.77, 4.49, 18.05], [-0.0, 2.99, 18.53], [0.0, 0.0, 20.27], [-0.0, 2.99, 20.27], [-0.0, 2.99, 22.01], [-0.77, 4.49, 22.48], [-0.91, 1.58, 22.48], [1.68, 2.91, 22.48], [2.58, 1.49, 22.96], [5.17, 8.97, 24.75], [2.51, 1.39, 24.69], [2.56, 1.5, 26.43], [-1.66, 2.91, 26.92], [0.91, 1.64, 26.96], [0.76, 4.48, 26.69], [0.01, 3.05, 27.18], [7.77, 4.49, 7.13], [0.01, 5.98, 6.87], [-0.0, 5.99, 8.6], [6.09, 7.4, 9.18], [-1.68, 6.07, 9.18], [3.36, 0.01, 9.18], [-2.59, 7.48, 9.66], [7.77, 4.49, 11.4], [-2.59, 7.48, 11.4], [-2.59, 7.48, 13.14], [1.82, 0.0, 13.62], [-3.5, 6.07, 13.62], [-0.91, 7.4, 13.62], [-0.0, 5.99, 14.09], [-2.59, 4.49, 15.83], [-0.0, 5.99, 15.83], [-0.0, 5.99, 17.57], [-4.27, 7.4, 18.05], [-1.68, 6.07, 18.05], [-1.82, 8.98, 18.05], [-2.59, 7.48, 18.53], [-2.59, 4.49, 20.27], [-2.59, 7.48, 20.27], [-2.59, 7.48, 22.01], [1.82, 0.0, 22.48], [-3.5, 6.07, 22.48], [-0.91, 7.4, 22.48], [-0.0, 6.0, 22.96], [-2.58, 4.49, 24.77], [-0.02, 6.13, 24.69], [0.02, 6.02, 26.43], [6.11, 7.36, 26.92], [-1.64, 6.1, 26.92], [3.32, 0.02, 26.94], [-2.59, 7.49, 27.16], [-0.0, 8.98, 7.13], [7.78, 1.5, 6.87], [7.78, 1.5, 8.6], [3.5, 2.91, 9.18], [6.1, 1.58, 9.18], [5.95, 4.5, 9.18], [5.18, 2.99, 9.66], [5.18, 0.0, 11.4], [5.18, 2.99, 11.4], [5.18, 2.99, 13.14], [4.41, 4.49, 13.62], [4.27, 1.58, 13.62], [6.86, 2.91, 13.62], [7.78, 1.5, 14.09], [5.18, 0.0, 15.83], [7.78, 1.5, 15.83], [7.78, 1.5, 17.57], [3.5, 2.91, 18.05], [6.09, 1.58, 18.05], [5.95, 4.49, 18.05], [5.18, 2.99, 18.53], [5.18, 0.0, 20.27], [5.18, 2.99, 20.27], [5.18, 2.99, 22.01], [4.41, 4.49, 22.48], [4.27, 1.58, 22.48], [6.86, 2.91, 22.48], [7.78, 1.5, 22.99], [5.18, 0.01, 24.75], [7.78, 1.49, 24.74], [7.78, 1.5, 26.5], [3.53, 2.9, 26.7], [6.09, 1.61, 26.94], [5.91, 4.47, 26.97], [5.14, 2.98, 27.2], [2.59, 4.49, 7.13], [5.19, 5.98, 6.87], [5.18, 5.99, 8.6], [0.9, 7.4, 9.18], [3.51, 6.07, 9.18], [8.54, 0.01, 9.18], [2.59, 7.48, 9.66], [2.59, 4.49, 11.4], [2.59, 7.48, 11.4], [2.59, 7.48, 13.14], [1.82, 8.98, 13.62], [1.68, 6.07, 13.62], [4.27, 7.4, 13.62], [5.18, 5.99, 14.09], [2.59, 4.49, 15.83], [5.18, 5.99, 15.83], [5.18, 5.99, 17.57], [0.91, 7.4, 18.05], [3.5, 6.07, 18.05], [3.36, 8.98, 18.05], [2.59, 7.48, 18.53], [2.59, 4.49, 20.27], [2.59, 7.48, 20.27], [2.59, 7.48, 22.01], [1.82, 8.98, 22.48], [1.68, 6.07, 22.48], [4.27, 7.4, 22.48], [5.2, 5.98, 22.96], [2.6, 4.5, 24.7], [5.3, 5.94, 24.69], [5.21, 5.96, 26.43], [0.96, 7.37, 26.98], [3.51, 6.09, 26.72], [3.35, 8.97, 26.94], [2.64, 7.45, 27.21], [1.87, 8.41, 57.93], [5.57, 1.15, 56.84], [5.58, 1.15, 54.39], [1.87, 8.41, 53.3], [-0.35, 7.99, 50.12], [1.87, 8.42, 49.03], [1.87, 8.41, 46.59], [-0.35, 7.99, 45.5], [1.87, 8.42, 42.32], [5.58, 1.15, 41.23], [5.57, 1.15, 38.79], [1.87, 8.41, 37.7], [-0.35, 7.99, 34.52], [1.86, 8.42, 33.45], [1.81, 8.46, 31.02], [-0.37, 7.98, 29.89], [-1.09, 5.85, 57.93], [-2.57, 7.56, 56.84], [-2.57, 7.56, 54.39], [-1.09, 5.85, 53.3], [7.05, 5.42, 50.12], [-1.09, 5.85, 49.03], [-1.09, 5.85, 46.59], [7.05, 5.42, 45.5], [-1.09, 5.85, 42.32], [-2.57, 7.56, 41.23], [-2.57, 7.56, 38.79], [-1.09, 5.85, 37.7], [7.05, 5.42, 34.52], [-1.09, 5.84, 33.43], [-1.12, 5.87, 30.98], [7.06, 5.44, 29.89], [3.35, 0.72, 57.93], [1.87, 2.43, 56.84], [1.87, 2.43, 54.39], [3.35, 0.72, 53.3], [1.13, 0.29, 50.12], [3.35, 0.72, 49.03], [3.35, 0.72, 46.59], [1.13, 0.29, 45.5], [3.35, 0.72, 42.32], [1.87, 2.43, 41.23], [1.87, 2.43, 38.79], [3.35, 0.72, 37.7], [1.13, 0.29, 34.52], [3.35, 0.73, 33.43], [3.34, 0.68, 30.98], [1.13, 0.27, 29.89], [6.32, 3.28, 57.93], [4.83, 4.99, 56.84], [4.84, 4.99, 54.39], [6.32, 3.28, 53.3], [4.09, 2.86, 50.12], [6.31, 3.29, 49.03], [6.31, 3.28, 46.59], [4.09, 2.86, 45.5], [6.32, 3.29, 42.32], [4.83, 5.0, 41.23], [4.83, 4.99, 38.79], [6.32, 3.28, 37.7], [4.09, 2.86, 34.52], [6.32, 3.29, 33.45], [6.37, 3.3, 31.01], [4.17, 2.86, 29.91], [5.57, 7.13, 57.93], [4.09, 8.84, 56.84], [4.09, 8.84, 54.39], [5.57, 7.13, 53.3], [3.35, 6.71, 50.12], [5.57, 7.14, 49.03], [5.57, 7.13, 46.59], [3.35, 6.7, 45.5], [5.57, 7.13, 42.32], [4.09, 8.84, 41.23], [4.09, 8.84, 38.79], [5.57, 7.13, 37.7], [3.35, 6.71, 34.52], [5.56, 7.13, 33.43], [5.61, 7.14, 30.99], [3.3, 6.77, 29.91], [-0.35, 2.0, 57.93], [-1.83, 3.71, 56.84], [-1.83, 3.71, 54.39], [-0.35, 2.0, 53.3], [7.79, 1.58, 50.12], [-0.35, 2.0, 49.03], [-0.35, 2.0, 46.59], [7.79, 1.57, 45.5], [-0.35, 2.0, 42.32], [-1.83, 3.71, 41.23], [-1.83, 3.71, 38.79], [-0.35, 2.0, 37.7], [7.79, 1.58, 34.52], [-0.35, 2.0, 33.45], [-0.37, 1.93, 31.02], [7.79, 1.57, 29.93], [2.61, 4.57, 57.93], [1.13, 6.28, 56.84], [1.13, 6.28, 54.39], [2.61, 4.57, 53.3], [0.39, 4.14, 50.12], [2.61, 4.57, 49.03], [2.61, 4.57, 46.59], [0.39, 4.14, 45.5], [2.61, 4.57, 42.32], [1.13, 6.28, 41.23], [1.13, 6.28, 38.79], [2.61, 4.57, 37.7], [0.39, 4.14, 34.52], [2.61, 4.57, 33.4], [2.6, 4.56, 30.91], [0.35, 4.06, 29.91]], "relaxed_positions_A": [[5.18, 8.98, 7.13], [2.6, 1.5, 6.87], [2.59, 1.5, 8.6], [8.68, 2.91, 9.18], [0.91, 1.58, 9.18], [0.77, 4.5, 9.18], [-0.0, 2.99, 9.66], [10.37, 0.0, 11.4], [0.0, 2.99, 11.4], [0.0, 2.99, 13.14], [-0.77, 4.49, 13.62], [-0.91, 1.58, 13.62], [1.68, 2.91, 13.62], [2.59, 1.5, 14.09], [0.0, 0.0, 15.83], [2.59, 1.5, 15.83], [2.59, 1.5, 17.57], [-1.68, 2.91, 18.05], [0.91, 1.58, 18.05], [0.77, 4.49, 18.05], [0.0, 2.99, 18.53], [0.0, 0.0, 20.27], [0.0, 2.99, 20.27], [0.0, 2.99, 22.01], [-0.77, 4.49, 22.48], [-0.91, 1.58, 22.48], [1.68, 2.91, 22.48], [2.58, 1.49, 22.96], [5.17, 8.98, 24.72], [2.5, 1.4, 24.69], [2.56, 1.5, 26.43], [-1.66, 2.91, 26.92], [0.92, 1.63, 26.97], [0.76, 4.48, 26.69], [0.01, 3.04, 27.15], [7.77, 4.49, 7.13], [0.01, 5.98, 6.87], [0.0, 5.99, 8.6], [6.09, 7.4, 9.18], [-1.68, 6.07, 9.18], [3.36, 0.01, 9.18], [-2.59, 7.48, 9.66], [7.77, 4.49, 11.4], [-2.59, 7.48, 11.4], [-2.59, 7.48, 13.14], [1.82, 0.0, 13.62], [-3.5, 6.07, 13.62], [-0.91, 7.4, 13.62], [0.0, 5.99, 14.09], [-2.59, 4.49, 15.83], [0.0, 5.99, 15.83], [0.0, 5.99, 17.57], [-4.27, 7.4, 18.05], [-1.68, 6.07, 18.05], [-1.82, 8.98, 18.05], [-2.59, 7.48, 18.53], [-2.59, 4.49, 20.27], [-2.59, 7.48, 20.27], [-2.59, 7.48, 22.01], [1.82, 0.0, 22.48], [-3.5, 6.07, 22.48], [-0.91, 7.4, 22.48], [-0.0, 6.0, 22.96], [-2.59, 4.49, 24.72], [-0.03, 6.13, 24.69], [0.02, 6.02, 26.43], [6.11, 7.36, 26.92], [-1.65, 6.1, 26.93], [3.32, 0.02, 26.94], [-2.59, 7.48, 27.12], [-0.0, 8.98, 7.13], [7.78, 1.5, 6.87], [7.78, 1.5, 8.6], [3.5, 2.91, 9.18], [6.1, 1.58, 9.18], [5.95, 4.5, 9.18], [5.18, 2.99, 9.66], [5.18, 0.0, 11.4], [5.18, 2.99, 11.4], [5.18, 2.99, 13.14], [4.41, 4.49, 13.62], [4.27, 1.58, 13.62], [6.86, 2.91, 13.62], [7.78, 1.5, 14.09], [5.18, 0.0, 15.83], [7.78, 1.5, 15.83], [7.78, 1.5, 17.57], [3.5, 2.91, 18.05], [6.09, 1.58, 18.05], [5.95, 4.49, 18.05], [5.18, 2.99, 18.53], [5.18, 0.0, 20.27], [5.18, 2.99, 20.27], [5.18, 2.99, 22.01], [4.41, 4.49, 22.48], [4.27, 1.58, 22.48], [6.86, 2.91, 22.48], [7.77, 1.5, 22.98], [5.19, 0.01, 24.72], [7.77, 1.49, 24.73], [7.77, 1.5, 26.5], [3.52, 2.91, 26.7], [6.09, 1.6, 26.94], [5.91, 4.47, 26.98], [5.14, 2.98, 27.18], [2.59, 4.49, 7.13], [5.19, 5.98, 6.87], [5.18, 5.99, 8.6], [0.9, 7.4, 9.18], [3.51, 6.07, 9.18], [8.54, 0.01, 9.18], [2.59, 7.48, 9.66], [2.59, 4.49, 11.4], [2.59, 7.48, 11.4], [2.59, 7.48, 13.14], [1.82, 8.98, 13.62], [1.68, 6.07, 13.62], [4.27, 7.4, 13.62], [5.18, 5.99, 14.09], [2.59, 4.49, 15.83], [5.18, 5.99, 15.83], [5.18, 5.99, 17.57], [0.91, 7.4, 18.05], [3.5, 6.07, 18.05], [3.36, 8.98, 18.05], [2.59, 7.48, 18.53], [2.59, 4.49, 20.27], [2.59, 7.48, 20.27], [2.59, 7.48, 22.01], [1.82, 8.98, 22.48], [1.68, 6.07, 22.48], [4.27, 7.4, 22.48], [5.19, 5.98, 22.96], [2.6, 4.49, 24.67], [5.31, 5.94, 24.69], [5.2, 5.96, 26.43], [0.96, 7.37, 26.99], [3.5, 6.09, 26.71], [3.35, 8.97, 26.94], [2.63, 7.46, 27.18], [1.87, 8.4, 57.91], [5.57, 1.14, 56.81], [5.57, 1.14, 54.37], [1.87, 8.4, 53.28], [-0.36, 7.98, 50.1], [1.87, 8.41, 49.0], [1.87, 8.4, 46.57], [-0.36, 7.98, 45.48], [1.87, 8.41, 42.29], [5.57, 1.14, 41.21], [5.57, 1.14, 38.77], [1.87, 8.4, 37.68], [-0.36, 7.98, 34.5], [1.86, 8.41, 33.43], [1.81, 8.45, 31.01], [-0.37, 7.98, 29.87], [-1.09, 5.84, 57.91], [-2.57, 7.55, 56.81], [-2.57, 7.55, 54.37], [-1.09, 5.84, 53.28], [7.05, 5.41, 50.1], [-1.1, 5.84, 49.0], [-1.1, 5.84, 46.57], [7.05, 5.41, 45.48], [-1.09, 5.84, 42.29], [-2.57, 7.55, 41.21], [-2.57, 7.55, 38.77], [-1.09, 5.84, 37.68], [7.05, 5.41, 34.5], [-1.09, 5.84, 33.41], [-1.13, 5.87, 30.97], [7.05, 5.43, 29.88], [3.35, 0.71, 57.91], [1.87, 2.42, 56.81], [1.87, 2.42, 54.37], [3.35, 0.71, 53.28], [1.12, 0.28, 50.1], [3.35, 0.71, 49.0], [3.35, 0.71, 46.57], [1.12, 0.28, 45.48], [3.35, 0.71, 42.29], [1.87, 2.42, 41.21], [1.87, 2.42, 38.77], [3.35, 0.71, 37.68], [1.12, 0.28, 34.5], [3.35, 0.72, 33.41], [3.34, 0.67, 30.97], [1.13, 0.27, 29.88], [6.31, 3.27, 57.91], [4.83, 4.98, 56.81], [4.83, 4.98, 54.37], [6.31, 3.27, 53.28], [4.09, 2.85, 50.1], [6.31, 3.28, 49.0], [6.31, 3.27, 46.57], [4.09, 2.85, 45.48], [6.31, 3.28, 42.29], [4.83, 4.99, 41.21], [4.83, 4.98, 38.77], [6.31, 3.27, 37.68], [4.09, 2.85, 34.5], [6.31, 3.28, 33.43], [6.37, 3.3, 31.01], [4.16, 2.85, 29.91], [5.57, 7.12, 57.91], [4.09, 8.83, 56.81], [4.09, 8.83, 54.37], [5.57, 7.12, 53.28], [3.35, 6.7, 50.1], [5.57, 7.13, 49.0], [5.57, 7.12, 46.57], [3.35, 6.69, 45.48], [5.57, 7.12, 42.29], [4.09, 8.83, 41.21], [4.09, 8.83, 38.77], [5.57, 7.12, 37.68], [3.35, 6.7, 34.5], [5.56, 7.12, 33.41], [5.6, 7.14, 30.97], [3.3, 6.76, 29.91], [-0.35, 1.99, 57.91], [-1.83, 3.7, 56.81], [-1.83, 3.7, 54.37], [-0.35, 1.99, 53.28], [7.79, 1.57, 50.1], [-0.36, 2.0, 49.0], [-0.36, 1.99, 46.57], [7.79, 1.56, 45.48], [-0.35, 1.99, 42.29], [-1.83, 3.7, 41.21], [-1.83, 3.7, 38.77], [-0.35, 1.99, 37.68], [7.79, 1.57, 34.5], [-0.35, 1.99, 33.43], [-0.37, 1.93, 31.01], [7.79, 1.57, 29.92], [2.61, 4.56, 57.91], [1.13, 6.27, 56.81], [1.13, 6.27, 54.37], [2.61, 4.56, 53.28], [0.38, 4.13, 50.1], [2.61, 4.56, 49.0], [2.61, 4.56, 46.57], [0.38, 4.13, 45.48], [2.61, 4.56, 42.29], [1.13, 6.27, 41.21], [1.13, 6.27, 38.77], [2.61, 4.56, 37.68], [0.38, 4.13, 34.5], [2.61, 4.56, 33.39], [2.6, 4.56, 30.91], [0.35, 4.06, 29.91]], "largest_force_eV_per_A": 0.057}, "run_times": ["structure search with the learned potential PET-MAD and D3 (252 atoms): 827 s on 16 vCPUs (AMD EPYC).", "r²SCAN+rVV10 potentials and edges of a bulk crystal in our DFT code, 2 runs (8 to 14 atoms): 5 to 6 s each on 16 vCPUs (AMD EPYC).", "HSE06 band edges of a bulk crystal in our DFT code, 2 runs (8 to 14 atoms): 9 to 11 s each on 16 vCPUs (AMD EPYC).", "r²SCAN+rVV10 relaxation of a slab in our DFT code, 7 runs (112 to 252 atoms): 45 to 1,045 s each on 16 vCPUs (AMD EPYC).", "r²SCAN+rVV10 single point of a slab in our DFT code, 3 runs (252 atoms): 620 to 1,510 s each on 60 vCPUs (AMD EPYC, Intel Xeon).", "r²SCAN+rVV10 single point of a slab in our DFT code, 4 runs (112 to 140 atoms): 108 to 170 s each on 16 vCPUs (AMD EPYC, Intel Xeon)."]}